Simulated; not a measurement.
{"series": "Ordered monolayers: R = undecyl; bare Mo(110); 4.77 molecules per nm²", "what_changes": "the head", "about": "These values are gathered from the members' own records, and the series may have further members that aren't given here. A pair of members is compared in the methods that have both. The methods disagree on it if two put it in opposite orders, each by more than any stated margin, and it's otherwise too close to tell if one is within that margin. Signs are counted likewise. A percentage is null where the mean size is within the margin. Agreement between methods doesn't show that they're right.", "quantities": [{"quantity": "the energy of the equation, per molecule, in eV", "methods_and_checks": ["Plane-wave PAW DFT in VASP 6.6.1, at 0 K with no vibrations. rev-vdW-DF2 relaxed the structures, and r²SCAN+rVV10, optB88-vdW and BEEF-vdW are single points on those. These calculations missed our marks against measured monolayers, as their changes of work function are off by 69 to 87%, mostly too negative, and their energies are unchecked. A second, harder search of 55 random layers found a packing over 0.1 eV lower for 3 of them, by up to 0.3 eV (16%). It moved their changes of work function, which depend strongly on the packing, by about 0.14 eV (12%) on average, and by up to 1.6 eV."], "members": [{"member": "R–COOH → RCOO* + ½ H₂", "note": "A carboxylate has bent over, and binds through its carbon too, with two single C–O bonds. Its dipole is unlike the upright form's.", "rev-vdW-DF2": -3.16, "r²SCAN+rVV10": -3.32, "optB88-vdW": -3.56, "BEEF-vdW": -2.38}, {"member": "R–PO(OH)₂ → RPO₃H* + ½ H₂", "rev-vdW-DF2": -3.68, "r²SCAN+rVV10": -3.94, "optB88-vdW": -4.16, "BEEF-vdW": -2.99}, {"member": "R–SH → RS* + ½ H₂", "rev-vdW-DF2": -3.28, "r²SCAN+rVV10": -3.49, "optB88-vdW": -3.57, "BEEF-vdW": -2.82}], "agreement": {"margin": 0.1, "all methods": {"on_each_member's_sign": {"agree": 3, "disagree": 0}, "on_each_pair's_order": {"agree": 2, "disagree": 0, "too_close_to_tell": 1}}, "r²SCAN+rVV10 against rev-vdW-DF2": {"on_each_member's_sign": {"agree": 3, "disagree": 0}, "on_each_pair's_order": {"agree": 3, "disagree": 0}, "mean_difference": -0.21, "mean_absolute_difference_as_percent_of_the_mean_size": 6.2, "mean_absolute_difference_in_changes_between_members_as_percent_of_their_mean_size": 19.2}, "optB88-vdW against rev-vdW-DF2": {"on_each_member's_sign": {"agree": 3, "disagree": 0}, "on_each_pair's_order": {"agree": 2, "disagree": 0, "too_close_to_tell": 1}, "mean_difference": -0.39, "mean_absolute_difference_as_percent_of_the_mean_size": 11.6, "mean_absolute_difference_in_changes_between_members_as_percent_of_their_mean_size": 36.5}, "BEEF-vdW against rev-vdW-DF2": {"on_each_member's_sign": {"agree": 3, "disagree": 0}, "on_each_pair's_order": {"agree": 3, "disagree": 0}, "mean_difference": 0.643, "mean_absolute_difference_as_percent_of_the_mean_size": 19.1, "mean_absolute_difference_in_changes_between_members_as_percent_of_their_mean_size": 61.5}}}, {"quantity": "the change of work function, in eV", "methods_and_checks": ["Plane-wave PAW DFT in VASP 6.6.1, at 0 K with no vibrations. rev-vdW-DF2 relaxed the structures, and r²SCAN+rVV10, optB88-vdW and BEEF-vdW are single points on those. These calculations missed our marks against measured monolayers, as their changes of work function are off by 69 to 87%, mostly too negative, and their energies are unchecked. A second, harder search of 55 random layers found a packing over 0.1 eV lower for 3 of them, by up to 0.3 eV (16%). It moved their changes of work function, which depend strongly on the packing, by about 0.14 eV (12%) on average, and by up to 1.6 eV."], "members": [{"member": "R–COOH → RCOO* + ½ H₂", "note": "A carboxylate has bent over, and binds through its carbon too, with two single C–O bonds. Its dipole is unlike the upright form's.", "rev-vdW-DF2": -0.82, "r²SCAN+rVV10": -0.85, "optB88-vdW": -0.75, "BEEF-vdW": -0.63}, {"member": "R–PO(OH)₂ → RPO₃H* + ½ H₂", "rev-vdW-DF2": -2.7, "r²SCAN+rVV10": -2.77, "optB88-vdW": -2.66, "BEEF-vdW": -2.51}, {"member": "R–SH → RS* + ½ H₂", "rev-vdW-DF2": -2.14, "r²SCAN+rVV10": -2.21, "optB88-vdW": -2.09, "BEEF-vdW": -1.96}], "agreement": {"margin": 0.3, "all methods": {"on_each_member's_sign": {"agree": 3, "disagree": 0}, "on_each_pair's_order": {"agree": 3, "disagree": 0}}, "r²SCAN+rVV10 against rev-vdW-DF2": {"on_each_member's_sign": {"agree": 3, "disagree": 0}, "on_each_pair's_order": {"agree": 3, "disagree": 0}, "mean_difference": -0.0567, "mean_absolute_difference_as_percent_of_the_mean_size": 3.0, "mean_absolute_difference_in_changes_between_members_as_percent_of_their_mean_size": 2.1}, "optB88-vdW against rev-vdW-DF2": {"on_each_member's_sign": {"agree": 3, "disagree": 0}, "on_each_pair's_order": {"agree": 3, "disagree": 0}, "mean_difference": 0.0533, "mean_absolute_difference_as_percent_of_the_mean_size": 2.8, "mean_absolute_difference_in_changes_between_members_as_percent_of_their_mean_size": 1.6}, "BEEF-vdW against rev-vdW-DF2": {"on_each_member's_sign": {"agree": 3, "disagree": 0}, "on_each_pair's_order": {"agree": 3, "disagree": 0}, "mean_difference": 0.187, "mean_absolute_difference_as_percent_of_the_mean_size": 9.9, "mean_absolute_difference_in_changes_between_members_as_percent_of_their_mean_size": 0.5}}}]}